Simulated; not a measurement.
{"film": "amorphous In–Ga oxide (In:Ga = 3:1)", "defect": "two H in an oxygen vacancy", "series": "Pairs of H in oxygen vacancies in amorphous In–Ga oxide (In:Ga = 3:1), from site to site", "method": "Plane-wave PAW DFT in our DFT code, at the one k-point (¼, ¼, ¼) and at the film's own fixed lattice. r²SCAN found the structures, with the middle of a smooth cutoff at 330 eV in the searches and then at 540 eV. HSE06, DD-PBE0 and HISS are single points at those structures, at 510 eV. DD-PBE0 has 1/ε∞ = 0.255 of exact exchange, by the film's calculated ε∞, and HISS is a double range-separated hybrid. An even number of electrons was relaxed without spin, and then tested for a lower magnetic state in r²SCAN, but in the hybrids only at saddles with a narrow gap. \"HSE06, relaxed\" is no single point, but has each structure converged again in HSE06. At each charge DFT relaxed starting structures about the site, and for a full shell that stayed there a learned potential proposed more. The lowest form at the site was taken, which needn't be the lowest in the cell. Where hops were searched, it then settled, step by step, into any lower minimum that it reaches with its electrons kept, either over less than 0.2 eV or, if that minimum is no hop away, by a way no higher than its lowest hop. Values are for the settled form unless they say otherwise. At charge 0 only forms with both H on metals were searched, and others may lie lower. At +2, which was searched less widely, the pair is H₂, or one H on metal with a hydroxyl near it. A hop moves an O or H by over 1.5 Å to another site, or changes what an H is bonded to. It keeps any trapped electrons at every minimum and saddle on its way, and in r²SCAN has a barrier back of at least 0.15 eV. Its barrier is r²SCAN's highest saddle over the start, with no zero-point energy or correction for images. Where it has several, those within 0.1 eV of that one were tested too, and some lower ones, as where its prefactor is large. Its rate adds the waiting time over any of them that lengthens the wait by a quarter or more in some method. An untested one may still be the slowest. A rate is along that one way, and counts no time in any minimum but the start. A hop's end may fall further. A single hop may be undone, so these aren't the activation energies of diffusion. Climbing-image nudged elastic bands (NEBs) ran towards the likeliest neighbouring minima. A saddle was sought at each hump, and any that converged was relaxed down both sides, until saddles, or NEBs with no hump, joined the two ends, or a few rounds had run. The lowest hops found are given, with each sort of end in turn. Rates are from harmonic transition-state theory with quantum modes and no thermal expansion, times Skodje and Truhlar's tunnelling factor for a parabolic barrier. A prefactor is one saddle's rate divided by exp(−barrier/kT), so it includes the zero-point energy, which the barrier leaves out. Every method's rate has r²SCAN's prefactor, in which any other mode within 15 cm⁻¹ of zero counts as 15. The modes are the whole cell's, at the lower cutoff. Structures and charges are r²SCAN's. In, Ga and Zn count as bonded to O within 2.65, 2.35 and 2.5 Å, and to H within 2.45, 2.2 and 2.25. A bond to O is broken or made if it passes that by 0.15 Å on both sides. Coordinates are in Å from the O, the vacant site, the H or the middle of two H.", "film's_making": "The film is modelled by 8 cubic, periodic and stoichiometric cells of 180 atoms, with no surface and no hydrogen of their own. A learned potential cooled each from a melt, at 10 K/ps from 1,900 to 700 K, at no pressure. r²SCAN relaxed the cells to zero pressure, though a cube keeps a shear stress of about 1 GPa, and aged them: it put a vacancy (neutral, and +2) or a proton at each O, or a hydride beside each metal atom, relaxed, undid that and relaxed again, and kept any form that was over 0.04 eV lower with no O–O or metal–metal bond. A wider search can still find lower ones. A sputtered or ALD film isn't made so, and its structure may differ.", "known_errors": "At 34 sites r²SCAN's search was repeated with twice the effort and another seed. Of their 50 lowest barriers, 37 stayed within 0.05 eV. The rest moved by a median of 24%, and three several-fold, mostly as the defect began in another form. At the full cutoff and with opposite finite differences, 12 hops' r²SCAN prefactors moved by 0.08 of a decade (root mean square; 20%), but the harmonic approximation itself wasn't tested. Converged again in cells eight times as large, in r²SCAN at the lower cutoff, 61 barriers moved by 0.10 eV (root mean square; 12% of their mean), and most where the defect rearranges the film widely. Nine more had saddles whose filled level lay over r²SCAN's conduction edge or within 0.3 eV of it, and at least four of those ionised. Even with their electrons kept at the defect, the nine fell by 25% on average (17% in HSE06 at those structures), and two by over 75%. At the same structures, 31 r²SCAN barriers differed in VASP by 0.05 eV (root mean square; 6%). Against the RPA at the same structures, 36 barriers of defects with H were on average 12% lower in r²SCAN, and 7 to 8% in HSE06 and DD-PBE0, while HISS's scattered by 12%. For 24 of bare vacancies, the root mean square difference was 5% in HSE06 and DD-PBE0, 10% in r²SCAN and 14% in HISS.", "lab_check": "We found no measured barrier or rate that is known to be this defect's, so these values are unchecked. Models of films' anneals and transistors' drift that were built on like calculations have missed their tests against measurements.", "cell": {"atoms": "In54 Ga18 O108", "side_Å": 13.25, "film's_density_g/cm³": 6.51}, "site": "cell 8, site 91 (In3Ga), an O that was chosen at random, apart from its cell's others", "charges": [{"charge": "0", "start": {"vacant_O_site_in_the_perfect_film": {"its_metals_(and_how_many_O_each_has)": "Ga at 1.93 Å (5 O), In at 2.14 Å (5 O), In at 2.16 Å (6 O), In at 2.27 Å (6 O)", "Bader_charge_e": -1.28, "electron's_potential_energy_over_the_mean_at_O_eV": -0.4}, "hydrogen_is": "two H on metals", "hydrogen": [{"nearest_O_Å": 2.442, "its_metals": "Ga at 1.65 Å (4 O), In at 1.81 Å (5 O)", "other_H_Å": 2.082, "Bader_charge_e": -0.46}, {"nearest_O_Å": 2.486, "its_metals": "In at 1.85 Å (5 O), In at 1.95 Å (5 O)", "other_H_Å": 2.082, "Bader_charge_e": -0.45}]}, "search": "31 relaxations at neighbouring places, 20 NEBs and 22 saddles", "ionising": "It can give electrons to the conduction band, as it becomes one H on metal and a hydroxyl. In r²SCAN the lowest such way found has its top 0.92 eV over the start. That is only an upper bound, and has no rate, since the band lies well over its true edge at this k-point.", "hops": [{"hop": "H moves among the metals", "saddles_on_the_way": 2, "H_moves_Å": [3.77, 1.68], "film's_change": {"furthest_move": "O by 0.67 Å", "move_over_0.5_Å": "2 O", "bonds_broken": "2 In–O and 2 Ga–O", "bonds_made": "2 In–O"}, "saddle": {"its_unstable_mode_moves_most": "H", "hydrogen": [{"nearest_O_Å": 2.109, "its_metals": "In at 1.71 Å (4 O), In at 2.26 Å (6 O)", "other_H_Å": 3.071, "Bader_charge_e": -0.37}, {"nearest_O_Å": 2.576, "its_metals": "In at 1.90 Å (4 O), In at 2.07 Å (5 O), In at 2.23 Å (5 O)", "other_H_Å": 3.071, "Bader_charge_e": -0.49}], "atoms_within_3.5_Å_of_the_moving_H_xyz": "H 0.00 0.00 0.00; In -0.91 0.39 -1.40; O 1.12 -0.09 1.78; In -1.10 0.37 1.93; O 1.33 0.13 -2.21; O 0.38 -2.47 -0.74; O -2.31 1.24 0.37; Ga 1.61 1.70 1.31; O -1.63 -1.56 1.46; In 1.71 -2.03 1.17; Ga -1.32 -2.65 0.01; H -2.61 -0.44 -1.56; O -0.11 2.26 2.09; O 2.95 1.39 0.07; O -0.71 2.11 -2.47", "imaginary_wavenumber_cm⁻¹": 85}, "end": {"hydrogen_is": "two H on metals", "hydrogen": [{"nearest_O_Å": 2.362, "its_metals": "Ga at 1.79 Å (5 O), In at 1.86 Å (4 O)", "other_H_Å": 3.646, "Bader_charge_e": -0.48}, {"nearest_O_Å": 2.394, "its_metals": "In at 1.81 Å (4 O), Ga at 2.11 Å (4 O), In at 2.27 Å (5 O)", "other_H_Å": 3.646, "Bader_charge_e": -0.47}]}, "end_over_the_start_eV": {"r²SCAN": 0.3, "HSE06": 0.36, "DD-PBE0": 0.36, "HISS": 0.47, "HSE06, relaxed": 0.43}, "barrier's_range_across_methods": {"eV": 0.07, "percent_of_their_mean": 9}, "zero-point_change_eV": -0.04, "rates": {"100 °C": {"prefactor_THz": 40.0, "log10_of_the_rate_per_second": {"r²SCAN": 2.0, "HSE06": 2.2, "DD-PBE0": 2.2, "HISS": 1.5, "HSE06, relaxed": 1.2}, "range_in_decades": 1.0, "H's_rate_over_D's": 1.4}, "250 °C": {"prefactor_THz": 33.0, "log10_of_the_rate_per_second": {"r²SCAN": 5.2, "HSE06": 5.4, "DD-PBE0": 5.4, "HISS": 4.9, "HSE06, relaxed": 4.7}, "range_in_decades": 0.7, "H's_rate_over_D's": 1.3}, "400 °C": {"prefactor_THz": 31.0, "log10_of_the_rate_per_second": {"r²SCAN": 7.0, "HSE06": 7.2, "DD-PBE0": 7.2, "HISS": 6.8, "HSE06, relaxed": 6.6}, "range_in_decades": 0.6, "H's_rate_over_D's": 1.2}}}, {"hop": "H moves among the metals", "saddles_on_the_way": 2, "at_the_highest": "a rearrangement on the way", "H_moves_Å": [2.28, 1.83], "film's_change": {"furthest_move": "O by 0.89 Å", "move_over_0.5_Å": "6 O", "bonds_broken": "4 In–O", "bonds_made": "2 In–O"}, "saddle": {"its_unstable_mode_moves_most": "H", "hydrogen": [{"nearest_O_Å": 2.281, "its_metals": "In at 1.86 Å (5 O), In at 2.17 Å (4 O)", "other_H_Å": 2.494, "Bader_charge_e": -0.45}, {"nearest_O_Å": 2.517, "its_metals": "In at 1.81 Å (4 O), In at 2.07 Å (5 O)", "other_H_Å": 2.494, "Bader_charge_e": -0.46}], "atoms_within_3.5_Å_of_the_moving_H_xyz": "H 0.00 0.00 0.00; In -0.02 1.76 0.62; In 1.73 -0.28 -1.28; O 1.12 -1.33 1.47; Ga -0.69 -1.33 1.85; O -0.69 1.53 -1.83; H -2.41 0.60 0.26; O 1.93 1.61 -0.35; In -2.18 0.06 -1.45; O -1.58 -2.10 0.35; O -1.37 -1.68 -2.38; O 1.21 1.52 2.59; O 1.88 -2.47 -1.22; O -1.06 -0.12 3.22; O -1.58 2.38 1.94", "imaginary_wavenumber_cm⁻¹": 139}, "end": {"hydrogen_is": "two H on metals", "hydrogen": [{"nearest_O_Å": 2.463, "its_metals": "In at 1.73 Å (4 O), In at 2.39 Å (5 O)", "other_H_Å": 2.333, "Bader_charge_e": -0.39}, {"nearest_O_Å": 2.412, "its_metals": "Ga at 1.78 Å (4 O), In at 1.90 Å (5 O), In at 2.33 Å (5 O)", "other_H_Å": 2.333, "Bader_charge_e": -0.49}]}, "end_over_the_start_eV": {"r²SCAN": 0.66, "HSE06": 0.56, "DD-PBE0": 0.56, "HISS": 0.54, "HSE06, relaxed": 0.64}, "barrier_eV": {"r²SCAN": 0.87, "HSE06": 0.71, "DD-PBE0": 0.7, "HISS": 0.6, "HSE06, relaxed": 0.77}, "barrier's_range_across_methods": {"eV": 0.27, "percent_of_their_mean": 37}, "zero-point_change_eV": -0.03, "rates": {"100 °C": {"prefactor_THz": 67.0, "log10_of_the_rate_per_second": {"r²SCAN": 2.1, "HSE06": 4.3, "DD-PBE0": 4.3, "HISS": 5.7, "HSE06, relaxed": 3.4}, "range_in_decades": 3.6, "H's_rate_over_D's": 1.7}, "250 °C": {"prefactor_THz": 54.0, "log10_of_the_rate_per_second": {"r²SCAN": 5.4, "HSE06": 6.9, "DD-PBE0": 7.0, "HISS": 8.0, "HSE06, relaxed": 6.3}, "range_in_decades": 2.6, "H's_rate_over_D's": 1.4}, "400 °C": {"prefactor_THz": 49.0, "log10_of_the_rate_per_second": {"r²SCAN": 7.2, "HSE06": 8.4, "DD-PBE0": 8.4, "HISS": 9.2, "HSE06, relaxed": 7.9}, "range_in_decades": 2.0, "H's_rate_over_D's": 1.3}}}, {"hop": "from two H on metals to one H on metal and a hydroxyl", "saddles_on_the_way": 1, "H_moves_Å": [3.59, 0.08], "film's_change": {"furthest_move": "O by 0.46 Å", "bonds_broken": "2 Ga–O"}, "saddle": {"its_unstable_mode_moves_most": "H", "hydrogen": [{"nearest_O_Å": 1.53, "its_metals": "Ga at 1.61 Å (3 O), In at 2.45 Å (5 O)", "other_H_Å": 2.783, "Bader_charge_e": -0.11}, {"nearest_O_Å": 2.578, "its_metals": "In at 1.85 Å (5 O), In at 2.04 Å (5 O)", "other_H_Å": 2.783, "Bader_charge_e": -0.48}], "atoms_within_3.5_Å_of_the_moving_H_xyz": "H 0.00 0.00 0.00; O 0.10 -0.06 1.53; Ga 0.25 -1.29 -0.94; O -0.56 2.33 -0.31; In 0.99 1.57 -1.59; In 0.36 1.92 1.57; O -0.34 -2.57 0.33; O 2.23 1.45 0.32; O 2.09 -1.13 -1.40; H -1.39 0.79 -2.28; In -1.47 -1.22 2.14; In -2.44 1.44 -0.65; O -2.77 -0.06 0.98; O -0.70 -2.11 -2.35; In 3.27 -0.47 0.57", "imaginary_wavenumber_cm⁻¹": 1029}, "end": {"hydrogen_is": "one H on metal and a hydroxyl", "hydrogen": [{"nearest_O_Å": 0.99, "next_O_Å": 1.72, "between_those_O_Å": 2.69, "nearest_O's_metals": "In at 2.08 Å (6 O), In at 2.13 Å (6 O)", "other_H_Å": 5.198, "Bader_charge_e": 0.6}, {"nearest_O_Å": 2.523, "its_metals": "In at 1.85 Å (5 O), In at 1.99 Å (5 O)", "other_H_Å": 5.198, "Bader_charge_e": -0.47}], "trapped_electrons": {"of_the_highest_filled_level": "Ga with 3 O has 24% (and gains 0.73 e), In with 5 O has 12% (and gains 0.35 e)", "closest_of_those_metals": "Ga–In at 2.72 Å, against 3.13 in the perfect film"}}, "end_over_the_start_eV": {"r²SCAN": -0.37, "HSE06": -0.44, "DD-PBE0": -0.43, "HISS": -0.32, "HSE06, relaxed": -0.37}, "barrier_eV": {"r²SCAN": 1.03, "HSE06": 1.07, "DD-PBE0": 1.08, "HISS": 1.2, "HSE06, relaxed": 1.17}, "barrier's_range_across_methods": {"eV": 0.17, "percent_of_their_mean": 15}, "zero-point_change_eV": -0.08, "rates": {"100 °C": {"prefactor_THz": 160.0, "log10_of_the_rate_per_second": {"HSE06": -0.3, "DD-PBE0": -0.5, "HISS": -2.0, "HSE06, relaxed": -1.6}, "range_in_decades": 1.7, "H's_rate_over_D's": 3.1}, "250 °C": {"prefactor_THz": 69.0, "log10_of_the_rate_per_second": {"HSE06": 3.5, "DD-PBE0": 3.4, "HISS": 2.3, "HSE06, relaxed": 2.6}, "range_in_decades": 1.2, "H's_rate_over_D's": 2.1}, "400 °C": {"prefactor_THz": 49.0, "log10_of_the_rate_per_second": {"HSE06": 5.6, "DD-PBE0": 5.6, "HISS": 4.7, "HSE06, relaxed": 4.9}, "range_in_decades": 0.9, "H's_rate_over_D's": 1.8}}, "notes": ["At the saddle, in r²SCAN, the highest filled level lies over the conduction edge or within 0.3 eV of it, so in a larger cell the band may take its electrons.", "At the end, in r²SCAN, the highest filled level lies over the conduction edge or within 0.3 eV of it, so in a larger cell the band may take its electrons."]}]}], "note_on_the_runs": "A run of rough relaxations has up to four, with the time of all and the steps of the longest.", "run_times": ["rough r²SCAN relaxations of a search, in our DFT code, 8 runs (181 atoms): 261 to 603 s each on 8 vCPUs (AMD EPYC, Intel Xeon).", "rough r²SCAN bands, with their saddles and descents, in our DFT code, 20 runs (181 atoms): 104 to 4,249 s each on 8 vCPUs (AMD EPYC, Intel Xeon).", "r²SCAN saddle search and single point, in our DFT code, 4 runs (181 atoms): 217 to 558 s each on 8 vCPUs (AMD EPYC).", "single points in HSE06, DD-PBE0, HISS, with the search for lower states, in our DFT code, 6 runs (181 atoms): 41 to 113 s each on one H100.", "HSE06 saddle search and single point, in our DFT code, 3 runs (181 atoms): 31 to 50 s each on one H100.", "r²SCAN relaxation and single point, in our DFT code, 3 runs (181 atoms): 199 to 284 s each on 8 vCPUs (AMD EPYC, Intel Xeon).", "HSE06 relaxation and single point, in our DFT code, 3 runs (181 atoms): 26 to 28 s each on one H100.", "the whole cell's rough r²SCAN force constants, by finite differences, in our DFT code, 4 runs (181 atoms): 200 to 258 s each on one H100."]}